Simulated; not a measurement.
{"series": "Adsorption of compounds of Ga on hydroxylated β-Ga₂O₃(010), with 5.8 terminal OH and 5.8 bridging OH per nm²", "what_changes": "the ligands", "about": "These values are gathered from the members' own records, and the series may have further members that aren't given here. A pair of members is compared in the methods that have both. The methods disagree on it if two put it in opposite orders, each by more than any stated margin, and it's otherwise too close to tell if one is within that margin. Signs are counted likewise. A percentage is null where the mean size is within the margin. Agreement between methods doesn't show that they're right.", "quantities": [{"quantity": "adsorption energy, in eV", "methods_and_checks": ["Plane-wave PAW DFT, with one adsorbate in a periodic slab's cell. A learned potential proposed the poses, r²SCAN+rVV10 relaxed the best, and the other functionals took its lowest structure, which they relaxed again on metals and left as it was elsewhere, so another form may be lower in them. Each value is for the lowest structure found in which the adsorbate stays whole, counted from the clean slab and the free adsorbate, and is negative for binding. A member that reacted in every start, or in effect in its lowest structure, is missing. Reactions weren't searched for and no barrier was calculated, so a member with no remark on a lower product may be only metastable too. Members can also differ in their cell, as each one's coverage shows, and unlike surfaces in their slab's thickness and in how fully they're ended."], "members": [{"member": "GaCl3", "note": "0.7 per nm²; Ga bonded to the surface's O at 1.99 Å, hydrogen-bonded, with 1 Ga–Cl bond much stretched; counted from a metastable form of the clean slab; counted from the monomer, though its vapour can be largely dimers; its class is unchecked against measurements; its own record has a doubt", "r²SCAN+rVV10": -2.21, "rev-vdW-DF2": -1.72, "RPBE-D3": -1.43, "HSE06-D3": -2.12, "ωB97M-V": -2.13}, {"member": "GaMe3", "note": "0.7 per nm²; Ga bonded to the surface's O at 2.12 Å; counted from a metastable form of the clean slab; its class is unchecked against measurements", "r²SCAN+rVV10": -1.11, "rev-vdW-DF2": -0.88, "RPBE-D3": -0.84, "HSE06-D3": -1.08, "ωB97M-V": -1.08}, {"member": "GaEt3", "note": "0.7 per nm²; Ga bonded to the surface's O at 2.12 Å; counted from a metastable form of the clean slab; its class is unchecked against measurements", "r²SCAN+rVV10": -1.33, "rev-vdW-DF2": -1.05, "RPBE-D3": -1.06, "HSE06-D3": -1.26, "ωB97M-V": -1.32}, {"member": "Ga(NMe2)3", "note": "0.7 per nm²; Ga bonded to the surface's O at 1.91 Å, hydrogen-bonded; counted from a metastable form of the clean slab; counted from the monomer, though its vapour can be largely dimers; the search also met a lower product of a reaction, at -2.68 eV in r²SCAN+rVV10; its class is unchecked against measurements", "r²SCAN+rVV10": -1.96, "rev-vdW-DF2": -1.63, "RPBE-D3": -1.58, "HSE06-D3": -1.87, "ωB97M-V": -1.88}], "agreement": {"margin": 0.05, "all methods": {"on_each_member's_sign": {"agree": 4, "disagree": 0}, "on_each_pair's_order": {"agree": 5, "disagree": 1}}, "rev-vdW-DF2 against r²SCAN+rVV10": {"on_each_member's_sign": {"agree": 4, "disagree": 0}, "on_each_pair's_order": {"agree": 6, "disagree": 0}, "mean_difference": 0.333, "mean_absolute_difference_as_percent_of_the_mean_size": 20.1, "mean_absolute_difference_in_changes_between_members_as_percent_of_their_mean_size": 21.1}, "RPBE-D3 against r²SCAN+rVV10": {"on_each_member's_sign": {"agree": 4, "disagree": 0}, "on_each_pair's_order": {"agree": 5, "disagree": 1}, "mean_difference": 0.425, "mean_absolute_difference_as_percent_of_the_mean_size": 25.7, "mean_absolute_difference_in_changes_between_members_as_percent_of_their_mean_size": 41.7}, "HSE06-D3 against r²SCAN+rVV10": {"on_each_member's_sign": {"agree": 4, "disagree": 0}, "on_each_pair's_order": {"agree": 6, "disagree": 0}, "mean_difference": 0.07, "mean_absolute_difference_as_percent_of_the_mean_size": 4.2, "mean_absolute_difference_in_changes_between_members_as_percent_of_their_mean_size": 5.1}, "ωB97M-V against r²SCAN+rVV10": {"on_each_member's_sign": {"agree": 4, "disagree": 0}, "on_each_pair's_order": {"agree": 6, "disagree": 0}, "mean_difference": 0.05, "mean_absolute_difference_as_percent_of_the_mean_size": 3.0, "mean_absolute_difference_in_changes_between_members_as_percent_of_their_mean_size": 6.6}}}]}